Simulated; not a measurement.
{"material": "amorphous Al₄₇Si₄₂Ta₁₁ oxynitride with 14% N", "family": "silicate, aluminate and oxynitride glasses", "design": {"Al": 47, "Mg": 0, "Sr": 0, "La": 0, "Y": 0, "Sc": 0, "Ta": 11, "Ti": 0, "nitrogen": 14}, "nominal_atomic_percent": {"Al": 17.4, "Si": 15.55, "Ta": 4.07, "O": 54.16, "N": 8.82}, "method": "One small cell of this glass, which a learned potential quenched from the melt. r²SCAN in the DFT code relaxed the atoms without spin, in a cell whose volume the potential had set, and HSE06 was run on the result. A gap lies between a cell's highest filled and lowest empty levels at Γ, so tail and defect states count. The formation energy is from the elements' crystals and O₂ and N₂ molecules, with no correction. The quench is many orders of magnitude faster than any real melt's, and the glass has no hydrogen or pores, so a deposited film may be denser or lighter. This composition may crystallise, unmix or lose nitrogen when it is really melted.", "check_against_measurements": "None of these values has been checked against measurements.", "atoms_in_the_cell": {"Al": 14, "N": 7, "O": 44, "Si": 13, "Ta": 3}, "shows_crystalline_order": false, "formation_energy_ev_per_atom": -2.702, "r2scan_gap_ev": 3.497, "hse06_gap_ev": 4.504, "relaxation": {"converged": true, "steps": 7, "energy_change_ev": -0.146, "largest_force_left_ev_per_angstrom": 0.032}, "structure_from_the_learned_potential": {"cubic_cell_side_angstrom": 10.227, "positions_angstrom": {"Al": [[1.177, 1.35, 6.104], [4.895, 8.601, 3.824], [8.987, 2.147, 9.61], [1.812, 1.599, 9.007], [0.395, 6.73, 4.69], [8.424, 6.218, 6.878], [5.818, 6.157, 5.391], [8.609, 1.289, 4.98], [0.185, 1.11, 2.232], [10.074, 4.589, 9.487], [0.238, 4.535, 6.455], [5.351, 5.932, 8.391], [1.848, 6.144, 0.466], [7.012, 8.801, 6.284]], "N": [[1.722, 5.697, 6.18], [8.456, 3.79, 0.032], [9.286, 5.512, 5.335], [5.396, 1.787, 6.961], [0.853, 8.463, 5.145], [6.31, 9.394, 7.929], [7.166, 0.417, 5.818]], "O": [[4.761, 9.941, 4.968], [6.242, 2.36, 1.651], [0.411, 2.778, 9.234], [8.353, 2.992, 5.304], [8.464, 4.164, 2.921], [2.293, 4.271, 3.992], [7.821, 1.501, 8.496], [2.464, 7.757, 0.752], [0.844, 2.981, 6.29], [6.613, 6.21, 7.087], [9.47, 9.32, 8.766], [3.226, 2.444, 8.529], [5.991, 7.164, 9.817], [1.108, 2.597, 2.183], [2.332, 4.853, 1.445], [2.178, 0.486, 0.132], [3.702, 3.694, 6.23], [9.481, 5.173, 7.89], [5.848, 5.226, 1.269], [9.801, 0.508, 6.056], [9.414, 0.815, 0.575], [7.868, 6.614, 1.537], [6.153, 7.851, 5.015], [4.452, 0.353, 2.225], [9.156, 1.013, 3.388], [8.638, 7.992, 6.64], [0.007, 5.981, 0.498], [10.226, 6.745, 2.992], [1.414, 7.853, 7.793], [5.207, 4.203, 8.399], [1.333, 9.968, 2.543], [5.509, 2.013, 4.091], [3.82, 6.612, 7.91], [2.12, 0.615, 4.855], [4.591, 9.341, 10.159], [5.511, 7.793, 2.3], [3.748, 2.879, 2.307], [6.752, 5.01, 4.567], [7.314, 9.344, 0.192], [4.163, 5.951, 5.003], [3.143, 8.634, 3.402], [1.4, 0.456, 7.659], [9.605, 8.469, 1.066], [1.679, 5.532, 9.0]], "Si": [[6.004, 8.916, 9.512], [8.935, 9.52, 0.053], [3.015, 4.862, 5.327], [4.948, 1.863, 2.562], [6.251, 6.806, 1.286], [6.721, 0.83, 7.545], [2.311, 3.63, 2.47], [9.474, 6.952, 1.608], [8.223, 4.387, 4.534], [2.223, 6.433, 7.702], [1.828, 9.439, 4.08], [5.542, 1.034, 5.387], [4.376, 3.045, 7.593]], "Ta": [[7.282, 3.941, 1.464], [0.188, 9.106, 7.053], [3.091, 9.492, 1.182]]}}, "structure_relaxed_by_dft": {"cubic_cell_side_angstrom": 10.227, "positions_angstrom": {"Al": [[1.196, 1.366, 6.083], [4.881, 8.576, 3.841], [8.968, 2.143, 9.616], [1.828, 1.598, 8.98], [0.398, 6.754, 4.695], [8.423, 6.223, 6.869], [5.81, 6.137, 5.375], [8.614, 1.266, 4.985], [0.185, 1.111, 2.254], [10.082, 4.591, 9.49], [0.241, 4.523, 6.443], [5.34, 5.929, 8.382], [1.854, 6.152, 0.477], [6.993, 8.784, 6.296]], "N": [[1.725, 5.697, 6.191], [8.458, 3.794, 0.045], [9.29, 5.509, 5.322], [5.392, 1.784, 6.934], [0.884, 8.48, 5.158], [6.31, 9.39, 7.934], [7.164, 0.398, 5.822]], "O": [[4.758, 9.936, 4.951], [6.241, 2.365, 1.63], [0.399, 2.76, 9.241], [8.407, 2.979, 5.311], [8.465, 4.133, 2.918], [2.259, 4.28, 4.012], [7.79, 1.505, 8.508], [2.454, 7.77, 0.724], [0.896, 2.987, 6.361], [6.603, 6.218, 7.08], [9.473, 9.374, 8.775], [3.226, 2.459, 8.509], [5.99, 7.169, 9.811], [1.106, 2.597, 2.212], [2.328, 4.862, 1.462], [2.171, 0.493, 0.123], [3.727, 3.727, 6.226], [9.476, 5.173, 7.885], [5.865, 5.232, 1.271], [9.82, 0.516, 6.065], [9.387, 0.823, 0.595], [7.883, 6.614, 1.544], [6.155, 7.833, 5.007], [4.416, 0.38, 2.201], [9.149, 0.994, 3.391], [8.643, 8.0, 6.652], [0.011, 5.988, 0.507], [0.01, 6.783, 2.988], [1.318, 7.779, 7.827], [5.215, 4.207, 8.393], [1.351, 9.961, 2.511], [5.554, 1.999, 4.069], [3.801, 6.616, 7.933], [2.095, 0.65, 4.801], [4.587, 9.337, 10.16], [5.522, 7.776, 2.308], [3.759, 2.91, 2.354], [6.731, 4.954, 4.581], [7.3, 9.337, 0.204], [4.147, 5.976, 4.986], [3.135, 8.621, 3.396], [1.453, 0.424, 7.624], [9.611, 8.482, 1.054], [1.688, 5.484, 9.017]], "Si": [[5.997, 8.921, 9.514], [8.92, 9.536, 0.052], [3.012, 4.872, 5.328], [4.945, 1.868, 2.557], [6.268, 6.807, 1.285], [6.719, 0.825, 7.527], [2.31, 3.635, 2.491], [9.483, 6.97, 1.605], [8.222, 4.366, 4.531], [2.208, 6.407, 7.72], [1.833, 9.455, 4.064], [5.554, 1.024, 5.366], [4.386, 3.055, 7.577]], "Ta": [[7.276, 3.932, 1.477], [0.21, 9.125, 7.046], [3.072, 9.504, 1.177]]}}, "run_times": ["a learned potential's quench at 7 K/ps in LAMMPS, 4 melts to a run, 4 runs (397 atoms): 3,292 to 3,937 s each on 4 vCPUs (AMD EPYC).", "a learned potential's quench of 6 small cells in LAMMPS (81 atoms): 190 s on 4 vCPUs (AMD EPYC).", "r²SCAN relaxation, 6 runs (78 to 81 atoms): 27 to 150 s each on 16 vCPUs (AMD EPYC, Intel Xeon).", "r²SCAN single point, 6 runs (78 to 81 atoms): 6 to 14 s each on 16 vCPUs (AMD EPYC, Intel Xeon).", "HSE06 single point, 6 runs (78 to 81 atoms): 12 to 31 s each on 16 vCPUs (AMD EPYC, Intel Xeon)."]}